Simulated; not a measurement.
{"material": "I4/mmm Sr₄As₂O(110) on C2/c LaNbO₄(22-1)", "family": "junctions of semiconductors and insulators", "design": {"substrate": "LaNbO4", "film": "Sr4As2O", "fit": 1}, "method": "One abrupt interface between two stoichiometric slabs in vacuum, at 0 K, with the film strained to the substrate. Indices are on the axes of each space group's standard setting. Each crystal was relaxed beforehand in r²SCAN+rVV10 in VASP. The learned potential PET-MAD ranked its faces and endings, and with D3 chose the arrangement, and but for magnetic metals and some other magnets set the film's thinning and inner displacements and each slab's far face, which DFT holds as they are. r²SCAN+rVV10 in our DFT code (PAW, 480 eV, dipole correction) relaxed up to 6 Å on each side of the interface, and the same atoms of each slab alone, for up to three pairs of endings. The values are those of the pair with the highest work of separation less the cost of its two cuts, which is the potential's less what the bare slabs gain in DFT. Band edges are those of the unstrained bulk crystals in HSE06, plus any spin–orbit shift from r²SCAN in VASP, lined up by the atoms' potentials in each slab's middle, and followed to the interface along any field there.", "check_against_measurements": {"summary": "The valence offsets were compared with published measurements on 103 pairs, whatever face was measured, and the conduction offsets on 40, many of them derived from measured gaps. They were 0.91 and 0.93 eV off (root mean square). Half of the valence offsets were within 0.38 eV, but 19 missed by over 1 eV, and the worst by 3.9 eV. Sorted afterwards, those with a face that is said to be made neutral by a partly filled plane, or with a warning of a field, did no better than predicting no change, and those with a gap of over 6 eV were about 1.2 eV off. The work and the dipole are unchecked. About a fifth of the library was added after this comparison: most of its magnets, ordered alloys and semimetals, every crystal of over 24 atoms, and those with Pr, Nd or a noble gas.", "properties": {"valence offset": {"bar": "missed, with a mean error in a change of 0.92 eV, against a bar of 0.35 and 1.76 for predicting no change", "least_change_taken_as_resolved": "0.95 eV"}, "conduction offset": {"bar": "missed, with a mean error in a change of 0.70 eV, against a bar of 0.35 and 1.42 for predicting no change", "least_change_taken_as_resolved": "0.95 eV"}}}, "known_limit": "Our DFT code often warns that a k-mesh, which is shifted off Γ, lacks the crystal's symmetry. For 107 bulk crystals with that warning, the HSE06 gaps were within 0.1 eV of VASP's. Its effect on the slabs is untested.", "warnings": ["Nothing tests how far the two crystals would react in time, or whether this interface could be grown. Other faces, endings or oxygen contents can give very different values."], "caution": "Some of these results are doubtful; see the notes after them.", "substrate": {"formula": "LaNbO4", "space_group": "C2/c", "lattice_lengths_A": [7.321, 11.467, 5.193], "face": "(22-1)", "cells_in_the_ending": 1, "outer_planes_before_relaxing": "O, O₃ at 1.1 Å, La₂Nb₂ at 1.7 Å, O₃ at 2.3 Å (the cut goes through a plane of O₂, and leaves it partly filled, with O)", "on_the_relaxed_bare_face": "each element's outermost atom lies at a depth of 0.0 Å for O, 1.6 Å for Nb and 1.7 Å for La", "hse06_gap_eV": 5.26, "r2scan_rvv10_gap_without_spin_orbit_coupling_eV": 4.21, "spin_orbit_coupling_included": true, "bare_ionisation_energy_eV": 7.67, "bare_electron_affinity_eV": 2.41}, "film": {"formula": "Sr4As2O", "space_group": "I4/mmm", "lattice_lengths_A": [4.839, 4.839, 16.302], "face": "(110)", "cells_in_the_ending": 1, "outer_planes_before_relaxing": "Sr, Sr₂As₂O at 1.7 Å (the cut goes through a plane of Sr₂, and leaves it partly filled, with Sr)", "on_the_relaxed_bare_face": "each element's outermost atom lies at a depth of 0.0 Å for Sr, 1.4 Å for O and 1.6 Å for As", "note": "The lattice lengths are the unstrained crystal's, and the bare levels the strained film's.", "hse06_gap_eV": 1.75, "r2scan_rvv10_gap_without_spin_orbit_coupling_eV": 1.52, "spin_orbit_coupling_included": true, "bare_ionisation_energy_eV": 2.31, "bare_electron_affinity_eV": 0.56}, "fit": "2 cells of Sr₄As₂O(110) on 2 of LaNbO₄(22-1), with [1-10] along [1-10], in 107.1 Å² and 242 atoms; the film is strained by +0.3% and −4.2% in the plane and +1.2% along its normal", "values": {"valence_offset_eV": 4.25, "conduction_offset_eV": 0.74, "work_of_separation_J_per_m2": 0.7, "shortest_distance_across_A": 2.34, "interface_dipole_eV": -1.11, "alignment": "staggered (type II), with the lower conduction edge in LaNbO₄ and the higher valence edge in Sr₄As₂O"}, "standard_errors": {}, "definitions": {"valence_offset_eV": "The film's valence edge less the substrate's.", "conduction_offset_eV": "The film's conduction edge less the substrate's.", "work_of_separation_J_per_m2": "The energy to part the interface into two relaxed slabs, with the film still strained.", "shortest_distance_across_A": "The shortest distance between an atom of the substrate and one of the film.", "interface_dipole_eV": "How far joining raises the film's levels against the substrate's, from where a common vacuum level puts them."}, "search": ["the learned potential PET-MAD, with D3's dispersion, relaxed 32 placings, and has a work of separation of 0.77 J/m² for this one", "LaNbO₄ ends, before relaxing and in one cell of its face, in O, O₃ at 1.1 Å, La₂Nb₂ at 1.7 Å, O₃ at 2.3 Å (the cut goes through a plane of O₂, and leaves it partly filled, with O)", "Sr₄As₂O ends, before relaxing and in one cell of its face, in Sr, Sr₂As₂O at 1.7 Å (the cut goes through a plane of Sr₂, and leaves it partly filled, with Sr)"], "other_endings": [], "bonding": "shortest distance across 2.34 Å (Sr–O, the film's atom first); contacts within 1.17 times their covalent radii and 0.7 Å of both atoms' shortest: Sr–O 8.4 per nm² at 2.34–2.94 Å, As–La 2.8 per nm² at 3.05–3.59 Å, Sr–La 1.9 per nm² at 4.16–4.50 Å", "structure": {"cell_A": [[6.802, 0.0, 0.0], [-0.575, 15.748, 0.0], [0.0, 0.0, 57.6]], "symbols": "O O O O Nb La La Nb O O O O O O O O Nb La La Nb O O O O O O O O Nb La La Nb O O O O O O O O Nb La La Nb O O O O O O O O Nb La La Nb O O O O O O O O Nb La La Nb O O O O O O O O Nb La La Nb O O O O O O O O Nb La La Nb O O O O O O O O Nb La La Nb O O O O O O O O Nb La La Nb O O O O O O O O Nb La La Nb O O O O O O O O Nb La La Nb O O O O Sr Sr Sr As As O Sr Sr Sr Sr As As O Sr Sr Sr Sr As As O Sr Sr Sr Sr As As O Sr Sr Sr Sr As As O Sr Sr Sr Sr As As O Sr Sr Sr Sr As As O Sr Sr Sr Sr As As O Sr Sr Sr Sr As As O Sr Sr Sr Sr As As O Sr Sr Sr Sr As As O Sr Sr Sr Sr As As O Sr Sr Sr Sr As As O Sr Sr Sr Sr As As O Sr", "substrate_atoms": 144, "positions_from_the_learned_potential_A": [[1.59, 15.65, 7.15], [0.3, 2.49, 8.07], [4.85, 0.4, 8.23], [4.54, 3.75, 8.39], [5.47, 2.11, 8.76], [2.17, 3.86, 8.85], [5.45, 6.08, 8.88], [1.95, 15.74, 8.84], [3.09, 6.15, 9.24], [2.92, 1.81, 9.52], [0.5, 7.46, 9.54], [0.18, 4.46, 10.14], [5.69, 1.82, 10.59], [5.03, 6.43, 11.13], [2.73, 4.32, 11.17], [2.5, 7.76, 11.51], [3.3, 6.07, 11.75], [0.31, 0.21, 11.84], [3.7, 2.14, 11.94], [0.37, 4.14, 11.98], [1.19, 2.46, 12.36], [0.95, 5.86, 12.56], [5.45, 3.86, 12.58], [5.13, 0.62, 13.27], [3.54, 5.84, 13.57], [3.21, 2.64, 14.26], [0.92, 0.58, 14.28], [0.65, 4.03, 14.5], [1.48, 2.33, 14.83], [4.97, 4.3, 14.93], [1.59, 6.27, 14.99], [5.37, 0.37, 15.09], [5.9, 6.55, 15.42], [5.92, 2.12, 15.64], [3.63, 0.06, 15.66], [3.02, 4.73, 16.35], [1.71, 2.08, 16.65], [1.1, 6.76, 17.34], [5.61, 4.69, 17.36], [5.63, 0.27, 17.58], [6.17, 6.44, 17.91], [3.14, 0.54, 18.01], [6.56, 2.51, 18.07], [3.25, 4.49, 18.17], [4.07, 2.79, 18.5], [3.81, 6.24, 18.72], [1.52, 4.17, 18.74], [1.19, 0.97, 19.43], [6.4, 6.2, 19.73], [6.06, 2.96, 20.46], [3.74, 0.95, 20.46], [3.52, 4.37, 20.69], [4.33, 2.68, 21.02], [1.04, 4.64, 21.06], [4.5, 6.64, 21.12], [1.4, 0.74, 21.24], [1.96, 6.92, 21.65], [1.96, 2.44, 21.87], [6.47, 0.38, 21.87], [5.91, 5.05, 22.47], [4.55, 2.36, 22.86], [4.03, 7.26, 23.4], [1.74, 4.95, 23.42], [1.55, 0.58, 23.91], [2.3, 6.74, 23.93], [6.01, 0.92, 24.14], [2.66, 2.87, 24.32], [6.23, 4.75, 24.28], [0.25, 3.04, 24.69], [-0.04, 6.47, 24.91], [4.58, 4.44, 24.96], [2.78, 6.29, 25.61], [1.87, 7.77, 7.15], [0.01, 10.36, 8.07], [4.56, 8.27, 8.23], [4.25, 11.63, 8.39], [5.18, 9.98, 8.76], [1.88, 11.73, 8.85], [5.16, 13.95, 8.88], [2.24, 7.87, 8.84], [2.81, 14.02, 9.24], [2.63, 9.69, 9.52], [0.21, 15.34, 9.54], [-0.11, 12.33, 10.14], [5.41, 9.7, 10.59], [4.75, 14.31, 11.13], [2.45, 12.19, 11.17], [2.22, 15.64, 11.51], [3.01, 13.95, 11.75], [0.02, 8.08, 11.84], [3.41, 10.01, 11.94], [0.08, 12.02, 11.98], [0.91, 10.33, 12.36], [0.66, 13.74, 12.56], [5.16, 11.74, 12.58], [4.85, 8.49, 13.27], [3.25, 13.72, 13.57], [2.92, 10.52, 14.26], [0.64, 8.45, 14.28], [0.37, 11.9, 14.5], [1.19, 10.2, 14.83], [4.68, 12.18, 14.93], [1.3, 14.15, 14.99], [5.08, 8.25, 15.09], [5.61, 14.42, 15.42], [5.63, 10.0, 15.64], [3.34, 7.93, 15.66], [2.73, 12.61, 16.35], [1.42, 9.96, 16.65], [0.81, 14.63, 17.34], [5.32, 12.57, 17.36], [5.34, 8.14, 17.58], [5.88, 14.31, 17.91], [2.85, 8.41, 18.01], [6.28, 10.39, 18.07], [2.96, 12.36, 18.17], [3.79, 10.66, 18.5], [3.52, 14.11, 18.72], [1.23, 12.04, 18.74], [0.91, 8.85, 19.43], [6.11, 14.07, 19.73], [5.76, 10.81, 20.48], [3.44, 8.83, 20.52], [3.2, 12.24, 20.68], [4.03, 10.57, 21.08], [0.7, 12.54, 21.03], [4.11, 14.53, 21.12], [1.17, 8.62, 21.23], [1.65, 14.81, 21.63], [1.66, 10.34, 21.89], [6.29, 8.27, 21.96], [5.44, 12.96, 22.35], [4.21, 10.31, 22.94], [3.6, 15.02, 23.69], [1.35, 12.86, 23.37], [1.46, 8.49, 24.06], [1.81, 14.61, 24.06], [5.81, 8.65, 24.25], [2.16, 10.84, 24.26], [5.59, 12.51, 24.14], [-0.21, 10.92, 24.37], [6.1, 14.1, 24.99], [4.01, 12.2, 25.02], [1.91, 14.11, 25.78], [1.49, 7.62, 50.45], [3.82, 5.0, 48.84], [0.54, 2.39, 48.81], [3.99, 1.99, 48.82], [0.37, 5.4, 48.81], [3.44, 7.64, 49.08], [5.43, 7.63, 47.49], [2.02, 7.62, 47.14], [0.28, 4.92, 45.54], [3.81, 2.46, 45.54], [0.54, 1.89, 45.53], [3.71, 5.5, 45.54], [0.21, 7.63, 45.57], [1.93, 7.63, 43.85], [5.33, 7.63, 43.85], [3.72, 4.91, 42.12], [0.43, 2.48, 42.12], [3.88, 1.9, 42.12], [0.26, 5.49, 42.12], [3.63, 7.63, 42.12], [5.33, 7.63, 40.38], [1.93, 7.63, 40.39], [0.31, 4.91, 38.65], [3.83, 2.48, 38.65], [0.48, 1.9, 38.66], [3.66, 5.49, 38.65], [0.23, 7.63, 38.65], [1.93, 7.63, 36.92], [5.33, 7.63, 36.92], [3.72, 4.91, 35.19], [0.43, 2.48, 35.19], [3.88, 1.9, 35.19], [0.26, 5.49, 35.19], [3.63, 7.63, 35.19], [5.33, 7.63, 33.46], [1.93, 7.63, 33.46], [0.21, 4.74, 31.83], [3.83, 2.41, 31.76], [0.49, 1.76, 31.66], [3.72, 5.38, 32.03], [0.21, 7.64, 31.67], [2.07, 7.14, 30.2], [5.34, 7.37, 29.84], [4.0, 5.05, 27.41], [0.27, 2.02, 28.03], [3.88, 1.74, 26.98], [0.16, 5.03, 28.64], [3.43, 7.47, 28.31], [1.22, 7.29, 27.03], [4.61, 15.5, 50.45], [0.13, 12.88, 48.84], [3.65, 10.26, 48.81], [0.3, 9.86, 48.82], [3.48, 13.27, 48.81], [-0.25, 15.51, 49.08], [1.74, 15.51, 47.49], [5.13, 15.5, 47.14], [3.4, 12.8, 45.54], [0.12, 10.33, 45.54], [3.65, 9.77, 45.53], [0.02, 13.37, 45.54], [3.32, 15.51, 45.57], [5.04, 15.51, 43.85], [1.64, 15.51, 43.85], [0.03, 12.79, 42.12], [3.54, 10.35, 42.12], [0.19, 9.77, 42.12], [3.38, 13.36, 42.12], [-0.06, 15.5, 42.12], [1.64, 15.51, 40.38], [5.04, 15.51, 40.39], [3.43, 12.79, 38.65], [0.14, 10.35, 38.65], [3.59, 9.77, 38.66], [-0.02, 13.36, 38.65], [3.34, 15.5, 38.65], [5.04, 15.51, 36.92], [1.64, 15.51, 36.92], [0.03, 12.79, 35.19], [3.54, 10.35, 35.19], [0.19, 9.77, 35.19], [3.38, 13.36, 35.19], [-0.06, 15.5, 35.19], [1.64, 15.51, 33.46], [5.04, 15.51, 33.46], [3.31, 12.57, 31.96], [0.12, 10.29, 31.29], [3.61, 9.6, 31.65], [0.02, 13.26, 32.02], [3.33, 15.66, 31.7], [5.15, 15.06, 30.14], [1.67, 15.41, 29.88], [0.5, 13.11, 27.58], [3.61, 10.03, 28.42], [0.09, 9.93, 27.72], [3.28, 12.97, 28.96], [-0.23, 15.32, 28.28], [4.13, 14.48, 26.62]], "relaxed_positions_A": [[1.59, 15.65, 7.15], [0.3, 2.49, 8.07], [4.85, 0.4, 8.23], [4.54, 3.75, 8.39], [5.47, 2.11, 8.76], [2.17, 3.86, 8.85], [5.45, 6.08, 8.88], [1.95, 15.74, 8.84], [3.09, 6.15, 9.24], [2.92, 1.81, 9.52], [0.5, 7.46, 9.54], [0.18, 4.46, 10.14], [5.69, 1.82, 10.59], [5.03, 6.43, 11.13], [2.73, 4.32, 11.17], [2.5, 7.76, 11.51], [3.3, 6.07, 11.75], [0.31, 0.21, 11.84], [3.7, 2.14, 11.94], [0.37, 4.14, 11.98], [1.19, 2.46, 12.36], [0.95, 5.86, 12.56], [5.45, 3.86, 12.58], [5.13, 0.62, 13.27], [3.54, 5.84, 13.57], [3.21, 2.64, 14.26], [0.92, 0.58, 14.28], [0.65, 4.03, 14.5], [1.48, 2.33, 14.83], [4.97, 4.3, 14.93], [1.59, 6.27, 14.99], [5.37, 0.37, 15.09], [5.9, 6.55, 15.42], [5.92, 2.12, 15.64], [3.63, 0.06, 15.66], [3.02, 4.73, 16.35], [1.71, 2.08, 16.65], [1.1, 6.76, 17.34], [5.61, 4.69, 17.36], [5.63, 0.27, 17.58], [6.17, 6.44, 17.91], [3.14, 0.54, 18.01], [6.56, 2.51, 18.07], [3.25, 4.49, 18.17], [4.07, 2.79, 18.5], [3.81, 6.24, 18.72], [1.52, 4.17, 18.74], [1.19, 0.97, 19.43], [6.4, 6.2, 19.73], [6.1, 2.95, 20.45], [3.81, 0.96, 20.43], [3.55, 4.35, 20.67], [4.37, 2.67, 21.05], [1.07, 4.61, 21.1], [4.5, 6.63, 21.17], [1.38, 0.74, 21.26], [1.98, 6.91, 21.63], [2.0, 2.42, 21.86], [6.45, 0.42, 21.87], [5.91, 5.02, 22.47], [4.58, 2.38, 22.89], [4.04, 7.25, 23.43], [1.8, 4.93, 23.43], [1.57, 0.55, 23.86], [2.31, 6.73, 23.97], [6.02, 0.9, 24.21], [2.67, 2.86, 24.37], [6.24, 4.75, 24.3], [0.25, 3.05, 24.71], [0.06, 6.47, 24.85], [4.59, 4.5, 24.99], [2.79, 6.33, 25.64], [1.87, 7.77, 7.15], [0.01, 10.36, 8.07], [4.56, 8.27, 8.23], [4.25, 11.63, 8.39], [5.18, 9.98, 8.76], [1.88, 11.73, 8.85], [5.16, 13.95, 8.88], [2.24, 7.87, 8.84], [2.81, 14.02, 9.24], [2.63, 9.69, 9.52], [0.21, 15.34, 9.54], [-0.11, 12.33, 10.14], [5.41, 9.7, 10.59], [4.75, 14.31, 11.13], [2.45, 12.19, 11.17], [2.22, 15.64, 11.51], [3.01, 13.95, 11.75], [0.02, 8.08, 11.84], [3.41, 10.01, 11.94], [0.08, 12.02, 11.98], [0.91, 10.33, 12.36], [0.66, 13.74, 12.56], [5.16, 11.74, 12.58], [4.85, 8.49, 13.27], [3.25, 13.72, 13.57], [2.92, 10.52, 14.26], [0.64, 8.45, 14.28], [0.37, 11.9, 14.5], [1.19, 10.2, 14.83], [4.68, 12.18, 14.93], [1.3, 14.15, 14.99], [5.08, 8.25, 15.09], [5.61, 14.42, 15.42], [5.63, 10.0, 15.64], [3.34, 7.93, 15.66], [2.73, 12.61, 16.35], [1.42, 9.96, 16.65], [0.81, 14.63, 17.34], [5.32, 12.57, 17.36], [5.34, 8.14, 17.58], [5.88, 14.31, 17.91], [2.85, 8.41, 18.01], [6.28, 10.39, 18.07], [2.96, 12.36, 18.17], [3.79, 10.66, 18.5], [3.52, 14.11, 18.72], [1.23, 12.04, 18.74], [0.91, 8.85, 19.43], [6.11, 14.07, 19.73], [5.79, 10.81, 20.46], [3.49, 8.83, 20.49], [3.22, 12.23, 20.65], [4.05, 10.57, 21.07], [0.72, 12.52, 21.07], [4.12, 14.53, 21.15], [1.18, 8.62, 21.24], [1.66, 14.82, 21.57], [1.72, 10.33, 21.86], [6.29, 8.29, 21.93], [5.47, 12.97, 22.35], [4.25, 10.37, 22.92], [3.66, 14.99, 23.66], [1.45, 12.88, 23.36], [1.5, 8.5, 23.99], [1.87, 14.6, 24.1], [5.85, 8.67, 24.28], [2.19, 10.83, 24.28], [5.58, 12.5, 24.15], [-0.18, 10.95, 24.3], [6.17, 14.04, 25.02], [4.0, 12.22, 25.03], [1.96, 14.18, 25.82], [1.44, 7.54, 50.49], [3.77, 4.92, 48.88], [0.49, 2.31, 48.86], [3.93, 1.91, 48.87], [0.32, 5.32, 48.85], [3.39, 7.56, 49.13], [5.38, 7.55, 47.54], [1.97, 7.54, 47.18], [0.23, 4.84, 45.58], [3.76, 2.38, 45.58], [0.48, 1.81, 45.58], [3.66, 5.42, 45.59], [0.15, 7.55, 45.61], [1.88, 7.55, 43.89], [5.28, 7.55, 43.89], [3.66, 4.83, 42.16], [0.38, 2.4, 42.16], [3.83, 1.82, 42.16], [0.21, 5.41, 42.16], [3.58, 7.55, 42.16], [5.28, 7.55, 40.43], [1.88, 7.55, 40.43], [0.26, 4.83, 38.7], [3.78, 2.4, 38.7], [0.43, 1.82, 38.7], [3.61, 5.41, 38.7], [0.18, 7.55, 38.7], [1.88, 7.55, 36.97], [5.28, 7.55, 36.97], [3.66, 4.83, 35.24], [0.38, 2.4, 35.24], [3.83, 1.82, 35.24], [0.21, 5.41, 35.24], [3.58, 7.55, 35.24], [5.28, 7.55, 33.51], [1.88, 7.55, 33.51], [0.15, 4.69, 31.85], [3.76, 2.34, 31.9], [0.43, 1.71, 31.65], [3.69, 5.33, 31.99], [0.15, 7.6, 31.7], [2.03, 7.11, 30.25], [5.3, 7.36, 29.88], [3.97, 5.04, 27.46], [0.22, 2.03, 28.09], [3.96, 1.73, 26.89], [0.16, 5.05, 28.61], [3.34, 7.48, 28.36], [1.21, 7.32, 27.06], [4.55, 15.42, 50.49], [0.08, 12.8, 48.88], [3.6, 10.18, 48.86], [0.25, 9.78, 48.87], [3.43, 13.19, 48.85], [-0.3, 15.43, 49.13], [1.69, 15.43, 47.54], [5.08, 15.42, 47.18], [3.34, 12.72, 45.58], [0.07, 10.25, 45.58], [3.6, 9.69, 45.58], [-0.03, 13.29, 45.59], [3.27, 15.43, 45.61], [4.99, 15.43, 43.89], [1.59, 15.43, 43.89], [-0.03, 12.71, 42.16], [3.49, 10.27, 42.16], [0.14, 9.69, 42.16], [3.32, 13.28, 42.16], [-0.11, 15.42, 42.16], [1.59, 15.43, 40.43], [4.99, 15.43, 40.43], [3.38, 12.71, 38.7], [0.09, 10.27, 38.7], [3.54, 9.69, 38.7], [-0.08, 13.28, 38.7], [3.29, 15.42, 38.7], [4.99, 15.43, 36.97], [1.59, 15.43, 36.97], [-0.03, 12.71, 35.24], [3.49, 10.27, 35.24], [0.14, 9.69, 35.24], [3.32, 13.28, 35.24], [-0.11, 15.42, 35.24], [1.59, 15.43, 33.51], [4.99, 15.43, 33.51], [3.27, 12.55, 31.99], [0.08, 10.22, 31.59], [3.57, 9.56, 31.68], [-0.04, 13.23, 32.01], [3.26, 15.58, 31.71], [5.08, 15.03, 30.16], [1.57, 15.34, 29.96], [0.5, 13.1, 27.56], [3.59, 10.04, 28.48], [-0.09, 9.93, 27.52], [3.2, 12.96, 28.95], [-0.36, 15.29, 28.23], [4.21, 14.49, 26.71]], "largest_force_eV_per_A": 0.078}, "notes_on_the_results": {"warnings": ["LaNbO₄'s bare levels, and so the dipole, are those of its partly filled plane, and may be far from a real surface's. So may the line-up, where the crystals hardly bond.", "Sr₄As₂O's bare levels, and so the dipole, are those of its partly filled plane, and may be far from a real surface's. So may the line-up, where the crystals hardly bond.", "The joined cell has rearranged, moving an atom of As in Sr₄As₂O by 1.4 Å, and another search could end elsewhere."]}, "run_times": ["structure search with the learned potential PET-MAD and D3 (242 atoms): 718 s on 16 vCPUs (AMD EPYC).", "r²SCAN+rVV10 potentials and edges of a bulk crystal in our DFT code, 2 runs (7 to 12 atoms): 7 to 9 s each on 16 vCPUs (AMD EPYC, Intel Xeon).", "HSE06 band edges of a bulk crystal in our DFT code, 2 runs (7 to 12 atoms): 8 to 18 s each on 16 vCPUs (AMD EPYC, Intel Xeon).", "r²SCAN+rVV10 relaxation of a slab in our DFT code (242 atoms): 747 s on 60 vCPUs (Intel Xeon).", "r²SCAN+rVV10 single point of a slab in our DFT code (242 atoms): 222 s on 60 vCPUs (Intel Xeon).", "r²SCAN+rVV10 relaxation of a slab in our DFT code, 2 runs (98 to 144 atoms): 240 to 303 s each on 16 vCPUs (Intel Xeon).", "r²SCAN+rVV10 single point of a slab in our DFT code, 2 runs (98 to 144 atoms): 137 to 201 s each on 16 vCPUs (Intel Xeon)."]}